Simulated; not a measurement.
{"material": "I-42d CuGaTe₂(103) on P3₁21 Te(10-10)", "family": "junctions of semiconductors and insulators", "design": {"substrate": "Te", "film": "CuGaTe2", "fit": 1}, "method": "One abrupt interface between two stoichiometric slabs in vacuum, at 0 K, with the film strained to the substrate. Indices are on the axes of each space group's standard setting. Each crystal was relaxed beforehand in r²SCAN+rVV10 in VASP. The learned potential PET-MAD ranked its faces and endings, and with D3 chose the arrangement, and but for magnetic metals and some other magnets set the film's thinning and inner displacements and each slab's far face, which DFT holds as they are. r²SCAN+rVV10 in our DFT code (PAW, 480 eV, dipole correction) relaxed up to 6 Å on each side of the interface, and the same atoms of each slab alone, for up to three pairs of endings. The values are those of the pair with the highest work of separation less the cost of its two cuts, which is the potential's less what the bare slabs gain in DFT. Band edges are those of the unstrained bulk crystals in HSE06, plus any spin–orbit shift from r²SCAN in VASP, lined up by the atoms' potentials in each slab's middle, and followed to the interface along any field there.", "check_against_measurements": {"summary": "The valence offsets were compared with published measurements on 103 pairs, whatever face was measured, and the conduction offsets on 40, many of them derived from measured gaps. They were 0.91 and 0.93 eV off (root mean square). Half of the valence offsets were within 0.38 eV, but 19 missed by over 1 eV, and the worst by 3.9 eV. Sorted afterwards, those with a face that is said to be made neutral by a partly filled plane, or with a warning of a field, did no better than predicting no change, and those with a gap of over 6 eV were about 1.2 eV off. The work and the dipole are unchecked. About a fifth of the library was added after this comparison: most of its magnets, ordered alloys and semimetals, every crystal of over 24 atoms, and those with Pr, Nd or a noble gas.", "properties": {"valence offset": {"bar": "missed, with a mean error in a change of 0.92 eV, against a bar of 0.35 and 1.76 for predicting no change", "least_change_taken_as_resolved": "0.95 eV"}, "conduction offset": {"bar": "missed, with a mean error in a change of 0.70 eV, against a bar of 0.35 and 1.42 for predicting no change", "least_change_taken_as_resolved": "0.95 eV"}}}, "known_limit": "Our DFT code often warns that a k-mesh, which is shifted off Γ, lacks the crystal's symmetry. For 107 bulk crystals with that warning, the HSE06 gaps were within 0.1 eV of VASP's. Its effect on the slabs is untested.", "warnings": ["Nothing tests how far the two crystals would react in time, or whether this interface could be grown. Other faces, endings or oxygen contents can give very different values."], "caution": "Some of these results are doubtful; see the notes after them.", "substrate": {"formula": "Te", "space_group": "P3_121", "lattice_lengths_A": [4.467, 4.467, 5.95], "face": "(10-10)", "cells_in_the_ending": 1, "outer_planes_before_relaxing": "Te, Te at 1.0 Å, Te at 2.1 Å", "hse06_gap_eV": 0.41, "r2scan_rvv10_gap_without_spin_orbit_coupling_eV": 0.34, "spin_orbit_coupling_included": true, "bare_ionisation_energy_eV": 4.7, "bare_electron_affinity_eV": 4.29}, "film": {"formula": "CuGaTe2", "space_group": "I-42d", "lattice_lengths_A": [6.003, 6.003, 11.971], "face": "(103)", "cells_in_the_ending": 1, "outer_planes_before_relaxing": "Cu, Te at 0.4 Å, Cu at 0.8 Å, Te at 1.3 Å", "on_the_relaxed_bare_face": "each element's outermost atom lies at a depth of 0.0 Å for Te, 0.7 Å for Cu and 1.9 Å for Ga", "note": "The lattice lengths are the unstrained crystal's, and the bare levels the strained film's.", "hse06_gap_eV": 1.2, "r2scan_rvv10_gap_without_spin_orbit_coupling_eV": 0.78, "spin_orbit_coupling_included": true, "bare_ionisation_energy_eV": 5.05, "bare_electron_affinity_eV": 3.85}, "fit": "2 cells of CuGaTe₂(103) on 5 of Te(10-10), with [010] along [0001], in 132.9 Å² and 202 atoms; the film is strained by +3.3% and −0.9% in the plane and −0.5% along its normal", "values": {"valence_offset_eV": -0.09, "conduction_offset_eV": 0.7, "work_of_separation_J_per_m2": 0.34, "shortest_distance_across_A": 2.5, "interface_dipole_eV": 0.26, "alignment": "between types I and II, as the two valence edges are nearly level"}, "standard_errors": {}, "definitions": {"valence_offset_eV": "The film's valence edge less the substrate's.", "conduction_offset_eV": "The film's conduction edge less the substrate's.", "work_of_separation_J_per_m2": "The energy to part the interface into two relaxed slabs, with the film still strained.", "shortest_distance_across_A": "The shortest distance between an atom of the substrate and one of the film.", "interface_dipole_eV": "How far joining raises the film's levels against the substrate's, from where a common vacuum level puts them."}, "search": ["the learned potential PET-MAD, with D3's dispersion, relaxed 64 placings of 2 pairs of endings, and has a work of separation of 0.40 J/m² for this one", "Te ends, before relaxing and in one cell of its face, in Te, Te at 1.0 Å, Te at 2.1 Å", "CuGaTe₂ ends, before relaxing and in one cell of its face, in Cu, Te at 0.4 Å, Cu at 0.8 Å, Te at 1.3 Å"], "other_endings": ["in the same DFT with CuGaTe₂ ending in Te, Ga at 0.4 Å, Te at 0.8 Å, Ga at 1.2 Å, which ranks 0.03 J/m² behind: valence offset −0.17 eV, conduction offset +0.62 eV, dipole +0.45 eV and work of separation 0.31 J/m², with a bare ionisation energy of 5.32 eV for CuGaTe₂ and Ga–Te nearest across (its joined cell's furthest atom, of Te, moved 2.33 Å; less sure, for next to no gap in the joined cell and a rearranged joined cell)"], "bonding": "shortest distance across 2.50 Å (Cu–Te, the film's atom first); contacts within 1.17 times their covalent radii and 0.7 Å of both atoms' shortest: Cu–Te 2.3 per nm² at 2.50–2.70 Å, Ga–Te 0.8 per nm² at 2.75 Å, Te–Te 0.8 per nm² at 3.05 Å", "structure": {"cell_A": [[0.0, 5.95, 0.0], [-22.333, 0.0, 0.0], [0.0, 0.0, 60.48]], "symbols": "Te Te Te Te Te Te Te Te Te Te Te Te Te Te Te Te Te Te Te Te Te Te Te Te Te Te Te Te Te Te Te Te Te Te Te Te Te Te Te Te Te Te Te Te Te Te Te Te Te Te Te Te Te Te Te Te Te Te Te Te Te Te Te Te Te Te Te Te Te Te Te Te Te Te Te Te Te Te Te Te Te Te Te Te Te Te Te Te Te Te Te Ga Te Ga Te Cu Te Cu Te Ga Te Ga Te Cu Te Cu Te Ga Te Ga Te Cu Te Cu Te Ga Te Ga Te Cu Te Cu Te Ga Te Ga Te Cu Te Cu Te Ga Te Ga Te Cu Te Cu Te Ga Te Ga Te Cu Te Cu Te Ga Te Ga Te Cu Te Cu Te Ga Te Ga Te Cu Te Cu Te Ga Te Ga Te Cu Te Cu Te Ga Te Ga Te Cu Te Cu Te Ga Te Ga Te Cu Te Cu Te Ga Te Ga Te Cu Te Cu Te Ga Te Ga Te Cu Te Cu", "substrate_atoms": 90, "positions_from_the_learned_potential_A": [[-15.12, 5.84, 7.07], [-16.8, 1.9, 7.99], [-15.05, 3.88, 9.1], [-17.29, 5.94, 10.99], [-14.58, 1.98, 12.01], [-17.27, 3.97, 13.03], [-15.04, 0.0, 14.85], [-16.82, 1.98, 15.88], [-15.04, 3.97, 16.9], [-17.27, 0.0, 18.72], [-14.58, 1.98, 19.74], [-17.27, 3.97, 20.77], [-15.04, 0.0, 22.59], [-16.82, 1.98, 23.61], [-15.07, 3.97, 24.63], [-17.36, 5.73, 26.89], [-14.58, 1.99, 27.63], [-17.58, 3.59, 28.89], [-10.65, 5.84, 7.07], [-12.33, 1.9, 7.99], [-10.58, 3.88, 9.1], [-12.83, 5.94, 10.99], [-10.12, 1.98, 12.01], [-12.81, 3.97, 13.03], [-10.57, 0.0, 14.85], [-12.35, 1.98, 15.88], [-10.57, 3.97, 16.9], [-12.81, 0.0, 18.72], [-10.12, 1.98, 19.74], [-12.81, 3.97, 20.77], [-10.57, 0.0, 22.59], [-12.35, 1.98, 23.61], [-10.59, 3.99, 24.64], [-12.83, 0.12, 26.51], [-10.09, 2.05, 27.51], [-12.8, 3.99, 28.53], [-6.18, 5.84, 7.07], [-7.86, 1.9, 7.99], [-6.12, 3.88, 9.1], [-8.36, 5.94, 10.99], [-5.65, 1.98, 12.01], [-8.34, 3.97, 13.03], [-6.11, 0.0, 14.85], [-7.88, 1.98, 15.88], [-6.11, 3.97, 16.9], [-8.34, 0.0, 18.72], [-5.65, 1.98, 19.74], [-8.34, 3.97, 20.77], [-6.11, 0.0, 22.59], [-7.88, 1.98, 23.61], [-6.1, 3.99, 24.65], [-8.33, 0.11, 26.36], [-5.87, 2.12, 27.46], [-8.43, 4.12, 28.43], [-1.72, 5.84, 7.07], [-3.4, 1.9, 7.99], [-1.65, 3.88, 9.1], [-3.89, 5.94, 10.99], [-1.18, 1.98, 12.01], [-3.87, 3.97, 13.03], [-1.64, 0.0, 14.85], [-3.42, 1.98, 15.88], [-1.64, 3.97, 16.9], [-3.87, 0.0, 18.72], [-1.18, 1.98, 19.74], [-3.87, 3.97, 20.77], [-1.64, 0.0, 22.59], [-3.42, 1.98, 23.61], [-1.7, 3.98, 24.62], [-4.06, 0.13, 26.47], [-1.75, 1.33, 28.41], [-4.25, 4.21, 28.63], [-19.58, 5.84, 7.07], [-21.26, 1.9, 7.99], [-19.52, 3.88, 9.1], [-21.76, 5.94, 10.99], [-19.05, 1.98, 12.01], [-21.74, 3.97, 13.03], [-19.51, 0.0, 14.85], [-21.28, 1.98, 15.88], [-19.51, 3.97, 16.9], [-21.74, 0.0, 18.72], [-19.05, 1.98, 19.74], [-21.74, 3.97, 20.77], [-19.51, 0.0, 22.59], [-21.28, 1.98, 23.61], [-19.62, 3.98, 24.64], [-22.32, 5.16, 27.95], [-19.2, 1.63, 27.8], [-22.08, 3.05, 29.8], [-8.86, 2.9, 53.41], [-7.02, 1.71, 52.27], [-4.64, 2.78, 52.56], [-13.83, 4.57, 51.36], [-11.53, 5.71, 51.68], [-9.46, 4.11, 51.23], [-7.32, 5.58, 50.71], [-5.18, 4.13, 50.39], [-3.06, 5.54, 49.79], [-11.93, 1.18, 49.5], [-9.86, 2.77, 49.07], [-7.75, 1.19, 48.64], [-5.56, 2.67, 48.29], [-3.47, 1.22, 47.83], [-12.49, 5.57, 47.41], [-10.34, 4.19, 47.0], [-8.25, 5.65, 46.55], [-6.05, 4.18, 46.17], [-3.91, 5.72, 45.76], [-12.93, 1.21, 45.35], [-10.73, 2.66, 44.97], [-8.63, 1.22, 44.52], [-6.48, 2.6, 44.1], [-4.34, 1.22, 43.69], [-13.41, 5.65, 43.24], [-11.21, 4.18, 42.87], [-9.07, 5.72, 42.45], [-6.93, 4.18, 42.04], [-4.72, 5.64, 41.66], [-13.79, 1.22, 41.21], [-11.64, 2.6, 40.8], [-9.5, 1.22, 40.38], [-7.41, 2.67, 39.93], [-5.21, 1.21, 39.56], [-3.07, 2.74, 39.15], [-12.09, 4.18, 38.73], [-9.89, 5.64, 38.36], [-7.79, 4.2, 37.91], [-5.64, 5.57, 37.49], [-3.5, 4.19, 37.08], [-12.57, 2.67, 36.63], [-10.37, 1.21, 36.25], [-8.24, 2.73, 35.84], [-6.12, 1.16, 35.41], [-3.9, 2.6, 35.13], [-13.02, 4.24, 34.62], [-10.85, 5.56, 34.19], [-8.74, 4.03, 33.68], [-6.6, 5.49, 33.37], [-4.35, 4.03, 32.98], [-13.55, 2.86, 32.5], [-11.23, 1.64, 32.61], [-9.29, 2.8, 31.49], [-7.2, 1.52, 31.92], [-4.99, 2.41, 31.04], [-3.05, 0.87, 30.51], [-20.03, 5.87, 53.41], [-18.19, 4.69, 52.27], [-15.81, 5.75, 52.56], [-2.67, 1.6, 51.36], [-0.37, 2.73, 51.68], [-20.63, 1.14, 51.23], [-18.48, 2.6, 50.71], [-16.35, 1.15, 50.39], [-14.23, 2.57, 49.79], [-0.76, 4.16, 49.5], [-21.02, 5.74, 49.07], [-18.91, 4.17, 48.64], [-16.73, 5.64, 48.29], [-14.63, 4.2, 47.83], [-1.32, 2.6, 47.41], [-21.51, 1.22, 47.0], [-19.42, 2.67, 46.55], [-17.22, 1.21, 46.17], [-15.07, 2.74, 45.76], [-1.76, 4.18, 45.35], [-21.89, 5.64, 44.97], [-19.79, 4.2, 44.52], [-17.65, 5.57, 44.1], [-15.5, 4.19, 43.69], [-2.25, 2.67, 43.24], [-0.05, 1.21, 42.87], [-20.24, 2.74, 42.45], [-18.09, 1.21, 42.04], [-15.89, 2.66, 41.66], [-2.62, 4.2, 41.21], [-0.48, 5.57, 40.8], [-20.67, 4.19, 40.38], [-18.58, 5.65, 39.93], [-16.38, 4.18, 39.56], [-14.23, 5.72, 39.15], [-0.92, 1.21, 38.73], [-21.05, 2.66, 38.36], [-18.95, 1.22, 37.91], [-16.81, 2.6, 37.49], [-14.66, 1.22, 37.08], [-1.41, 5.65, 36.63], [-21.54, 4.18, 36.25], [-19.42, 5.76, 35.83], [-17.31, 4.21, 35.42], [-15.12, 5.69, 35.06], [-1.8, 1.2, 34.57], [-21.99, 2.61, 34.15], [-19.82, 1.24, 33.73], [-17.82, 2.82, 33.23], [-15.69, 1.25, 32.97], [-2.24, 5.6, 32.54], [-22.23, 4.37, 32.17], [-20.3, 0.02, 31.54], [-18.11, 4.59, 31.31], [-16.08, 0.12, 30.7], [-14.21, 4.42, 30.58]], "relaxed_positions_A": [[-15.12, 5.84, 7.07], [-16.8, 1.9, 7.99], [-15.05, 3.88, 9.1], [-17.29, 5.94, 10.99], [-14.58, 1.98, 12.01], [-17.27, 3.97, 13.03], [-15.04, 0.0, 14.85], [-16.82, 1.98, 15.88], [-15.04, 3.97, 16.9], [-17.27, 0.0, 18.72], [-14.58, 1.98, 19.74], [-17.27, 3.97, 20.77], [-15.04, 0.0, 22.59], [-16.82, 1.98, 23.61], [-15.05, 3.96, 24.62], [-17.34, 5.69, 26.88], [-14.55, 1.99, 27.62], [-17.62, 3.61, 28.89], [-10.65, 5.84, 7.07], [-12.33, 1.9, 7.99], [-10.58, 3.88, 9.1], [-12.83, 5.94, 10.99], [-10.12, 1.98, 12.01], [-12.81, 3.97, 13.03], [-10.57, 0.0, 14.85], [-12.35, 1.98, 15.88], [-10.57, 3.97, 16.9], [-12.81, 0.0, 18.72], [-10.12, 1.98, 19.74], [-12.81, 3.97, 20.77], [-10.57, 0.0, 22.59], [-12.35, 1.98, 23.61], [-10.59, 3.98, 24.64], [-12.83, 0.11, 26.47], [-10.07, 2.02, 27.45], [-12.77, 4.0, 28.52], [-6.18, 5.84, 7.07], [-7.86, 1.9, 7.99], [-6.12, 3.88, 9.1], [-8.36, 5.94, 10.99], [-5.65, 1.98, 12.01], [-8.34, 3.97, 13.03], [-6.11, 0.0, 14.85], [-7.88, 1.98, 15.88], [-6.11, 3.97, 16.9], [-8.34, 0.0, 18.72], [-5.65, 1.98, 19.74], [-8.34, 3.97, 20.77], [-6.11, 0.0, 22.59], [-7.88, 1.98, 23.61], [-6.1, 3.98, 24.67], [-8.3, 0.07, 26.33], [-5.83, 2.09, 27.44], [-8.42, 4.09, 28.39], [-1.72, 5.84, 7.07], [-3.4, 1.9, 7.99], [-1.65, 3.88, 9.1], [-3.89, 5.94, 10.99], [-1.18, 1.98, 12.01], [-3.87, 3.97, 13.03], [-1.64, 0.0, 14.85], [-3.42, 1.98, 15.88], [-1.64, 3.97, 16.9], [-3.87, 0.0, 18.72], [-1.18, 1.98, 19.74], [-3.87, 3.97, 20.77], [-1.64, 0.0, 22.59], [-3.42, 1.98, 23.61], [-1.7, 3.97, 24.63], [-4.01, 0.09, 26.46], [-1.78, 1.29, 28.37], [-4.3, 4.19, 28.68], [-19.58, 5.84, 7.07], [-21.26, 1.9, 7.99], [-19.52, 3.88, 9.1], [-21.76, 5.94, 10.99], [-19.05, 1.98, 12.01], [-21.74, 3.97, 13.03], [-19.51, 0.0, 14.85], [-21.28, 1.98, 15.88], [-19.51, 3.97, 16.9], [-21.74, 0.0, 18.72], [-19.05, 1.98, 19.74], [-21.74, 3.97, 20.77], [-19.51, 0.0, 22.59], [-21.28, 1.98, 23.61], [-19.59, 3.98, 24.64], [-22.29, 5.13, 27.94], [-19.19, 1.62, 27.69], [-22.1, 3.04, 29.81], [-8.87, 2.9, 53.4], [-7.03, 1.72, 52.26], [-4.65, 2.78, 52.55], [-13.84, 4.58, 51.35], [-11.54, 5.71, 51.67], [-9.47, 4.12, 51.22], [-7.33, 5.58, 50.7], [-5.19, 4.13, 50.38], [-3.07, 5.55, 49.78], [-11.94, 1.18, 49.49], [-9.87, 2.77, 49.06], [-7.76, 1.2, 48.63], [-5.57, 2.67, 48.28], [-3.47, 1.23, 47.82], [-12.49, 5.58, 47.4], [-10.35, 4.2, 46.99], [-8.26, 5.65, 46.54], [-6.06, 4.19, 46.16], [-3.92, 5.72, 45.75], [-12.94, 1.21, 45.34], [-10.74, 2.67, 44.96], [-8.64, 1.23, 44.51], [-6.49, 2.6, 44.09], [-4.35, 1.22, 43.68], [-13.42, 5.65, 43.23], [-11.22, 4.19, 42.86], [-9.08, 5.72, 42.44], [-6.94, 4.19, 42.03], [-4.73, 5.64, 41.65], [-13.8, 1.23, 41.2], [-11.65, 2.6, 40.79], [-9.51, 1.22, 40.37], [-7.42, 2.68, 39.92], [-5.22, 1.21, 39.55], [-3.08, 2.75, 39.14], [-12.1, 4.19, 38.72], [-9.89, 5.64, 38.35], [-7.8, 4.2, 37.89], [-5.65, 5.58, 37.48], [-3.51, 4.2, 37.06], [-12.58, 2.68, 36.62], [-10.38, 1.21, 36.24], [-8.25, 2.72, 35.83], [-6.12, 1.16, 35.39], [-3.9, 2.6, 35.11], [-13.03, 4.23, 34.6], [-10.86, 5.56, 34.18], [-8.75, 4.04, 33.69], [-6.61, 5.48, 33.35], [-4.36, 4.01, 32.96], [-13.55, 2.85, 32.48], [-11.24, 1.62, 32.58], [-9.27, 2.78, 31.51], [-7.17, 1.51, 31.92], [-4.95, 2.35, 31.04], [-3.02, 0.8, 30.49], [-20.04, 5.88, 53.4], [-18.2, 4.69, 52.26], [-15.81, 5.76, 52.55], [-2.67, 1.6, 51.35], [-0.37, 2.74, 51.67], [-20.64, 1.14, 51.22], [-18.49, 2.61, 50.7], [-16.35, 1.16, 50.38], [-14.24, 2.57, 49.78], [-0.77, 4.16, 49.49], [-21.03, 5.75, 49.06], [-18.92, 4.17, 48.63], [-16.74, 5.65, 48.28], [-14.64, 4.2, 47.82], [-1.33, 2.6, 47.4], [-21.52, 1.22, 46.99], [-19.43, 2.68, 46.54], [-17.23, 1.21, 46.16], [-15.08, 2.75, 45.75], [-1.77, 4.19, 45.34], [-21.9, 5.64, 44.96], [-19.8, 4.2, 44.51], [-17.66, 5.58, 44.09], [-15.51, 4.2, 43.68], [-2.26, 2.68, 43.23], [-0.06, 1.21, 42.86], [-20.25, 2.75, 42.44], [-18.1, 1.21, 42.03], [-15.9, 2.67, 41.65], [-2.63, 4.2, 41.2], [-0.49, 5.58, 40.79], [-20.68, 4.2, 40.37], [-18.59, 5.65, 39.92], [-16.39, 4.19, 39.55], [-14.24, 5.72, 39.14], [-0.93, 1.21, 38.72], [-21.06, 2.67, 38.35], [-18.96, 1.23, 37.89], [-16.82, 2.6, 37.48], [-14.67, 1.22, 37.06], [-1.42, 5.65, 36.62], [-21.55, 4.19, 36.24], [-19.42, 5.76, 35.82], [-17.32, 4.21, 35.41], [-15.12, 5.68, 35.06], [-1.8, 1.22, 34.57], [-21.98, 2.6, 34.15], [-19.82, 1.24, 33.72], [-17.83, 2.82, 33.22], [-15.69, 1.24, 32.98], [-2.23, 5.6, 32.55], [-22.23, 4.38, 32.2], [-20.32, 0.04, 31.53], [-18.12, 4.64, 31.34], [-16.07, 0.12, 30.71], [-14.23, 4.38, 30.53]], "largest_force_eV_per_A": 0.041}, "notes_on_the_results": {"warnings": ["The joined cell has rearranged, moving an atom of Te in Te by 1.8 Å, and another search could end elsewhere."]}, "run_times": ["structure search with the learned potential PET-MAD and D3 (202 atoms): 279 s on 16 vCPUs (AMD EPYC).", "r²SCAN+rVV10 potentials and edges of a bulk crystal in our DFT code, 2 runs (3 to 8 atoms): 4 to 8 s each on 16 vCPUs (AMD EPYC).", "HSE06 band edges of a bulk crystal in our DFT code, 2 runs (3 to 8 atoms): 7 to 24 s each on 16 vCPUs (AMD EPYC, Intel Xeon).", "r²SCAN+rVV10 relaxation of a slab in our DFT code, 2 runs (202 atoms): 710 to 959 s each on 60 vCPUs (Intel Xeon).", "r²SCAN+rVV10 single point of a slab in our DFT code, 2 runs (202 atoms): 280 to 295 s each on 60 vCPUs (Intel Xeon).", "r²SCAN+rVV10 relaxation of a slab in our DFT code, 3 runs (90 to 112 atoms): 426 to 794 s each on 16 vCPUs (Intel Xeon).", "r²SCAN+rVV10 single point of a slab in our DFT code, 3 runs (90 to 112 atoms): 158 to 345 s each on 16 vCPUs (Intel Xeon)."]}